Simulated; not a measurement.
{"series": "Hf at the Σ5 (001) twist boundary of fcc metals", "what_changes": "the host", "about": "These values are gathered from the members' own records, and the series may have further members that aren't given here. A pair of members is compared in the methods that have both. The methods disagree on it if two put it in opposite orders, each by more than any stated margin, and it's otherwise too close to tell if one is within that margin. Signs are counted likewise. A percentage is null where the mean size is within the margin. Agreement between methods doesn't show that they're right.", "quantities": [{"quantity": "segregation energy, in eV: the guest's lowest form at the boundary less its lowest in the bulk, so negative where it's bound", "methods_and_checks": ["r²SCAN relaxations, from a learned potential's search, with the other methods as single points on those structures, scaled to their own lattices. They're at 0 K, with one guest in a small periodic cell. In our tests on 14 cases in metals, twice the area moved the lowest segregation energy by 0.04 eV on average (6% of the mean size, and at most 0.20 eV), and the change in the work of separation by 0.05 eV on average (5% of the mean size, and at most 0.39 eV). Harder searches on other potentials found a form over 0.05 eV lower, in the bulk or at the boundary, in none of 40 random cases, and on the faces in 1 of 40. This sort missed its lab check, of segregation energies in metals. Differences between guests' enthalpies in one metal were off by 0.43 eV, or 139% of their measured size. The median of three of our higher-energy boundaries stood for a polycrystal. Ours is the lowest site's energy at 0 K, while a measurement is made hot, and averages over many sites."], "members": [{"member": "Cu", "note": "A form that counts at the boundary moves three or more of the host's atoms by over 0.6 Å in this narrow cell, so its energy may depend on the coverage. ", "r²SCAN": -0.75, "PBEsol": -0.71, "RPBE": -0.63}, {"member": "Rh", "r²SCAN": -0.43, "PBEsol": -0.53, "RPBE": -0.44}], "agreement": {"margin": 0.05, "all methods": {"on_each_member's_sign": {"agree": 2, "disagree": 0}, "on_each_pair's_order": {"agree": 1, "disagree": 0}}, "PBEsol against r²SCAN": {"on_each_member's_sign": {"agree": 2, "disagree": 0}, "on_each_pair's_order": {"agree": 1, "disagree": 0}, "mean_difference": -0.03, "mean_absolute_difference_as_percent_of_the_mean_size": 11.9, "mean_absolute_difference_in_changes_between_members_as_percent_of_their_mean_size": 43.8}, "RPBE against r²SCAN": {"on_each_member's_sign": {"agree": 2, "disagree": 0}, "on_each_pair's_order": {"agree": 1, "disagree": 0}, "mean_difference": 0.055, "mean_absolute_difference_as_percent_of_the_mean_size": 11.0, "mean_absolute_difference_in_changes_between_members_as_percent_of_their_mean_size": 40.6}}}, {"quantity": "change in the ideal work of separation, in eV for each guest, when the boundary is parted into two free faces, with the guest in its lowest form on or just under either face", "methods_and_checks": ["r²SCAN relaxations, from a learned potential's search, with the other methods as single points on those structures, scaled to their own lattices. They're at 0 K, with one guest in a small periodic cell. In our tests on 14 cases in metals, twice the area moved the lowest segregation energy by 0.04 eV on average (6% of the mean size, and at most 0.20 eV), and the change in the work of separation by 0.05 eV on average (5% of the mean size, and at most 0.39 eV). Harder searches on other potentials found a form over 0.05 eV lower, in the bulk or at the boundary, in none of 40 random cases, and on the faces in 1 of 40. This sort passed its lab check, of the sign of a guest's effect on cohesion in metals. Most of those measurements are loose, and the size of the change is unchecked."], "members": [{"member": "Cu", "note": "A form that counts at the boundary moves three or more of the host's atoms by over 0.6 Å in this narrow cell, so its energy may depend on the coverage. ", "r²SCAN": 0.59, "PBEsol": 0.54, "RPBE": 0.49}, {"member": "Rh", "r²SCAN": 0.06, "PBEsol": 0.2, "RPBE": 0.11}], "agreement": {"margin": 0.05, "all methods": {"on_each_member's_sign": {"agree": 2, "disagree": 0}, "on_each_pair's_order": {"agree": 1, "disagree": 0}}, "PBEsol against r²SCAN": {"on_each_member's_sign": {"agree": 2, "disagree": 0}, "on_each_pair's_order": {"agree": 1, "disagree": 0}, "mean_difference": 0.045, "mean_absolute_difference_as_percent_of_the_mean_size": 29.2, "mean_absolute_difference_in_changes_between_members_as_percent_of_their_mean_size": 35.8}, "RPBE against r²SCAN": {"on_each_member's_sign": {"agree": 2, "disagree": 0}, "on_each_pair's_order": {"agree": 1, "disagree": 0}, "mean_difference": -0.025, "mean_absolute_difference_as_percent_of_the_mean_size": 23.1, "mean_absolute_difference_in_changes_between_members_as_percent_of_their_mean_size": 28.3}}}]}